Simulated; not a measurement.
{"material": "Ama2 Sr₂SnS₄(100) on P6₃mc CdSe(10-10)", "family": "junctions of semiconductors and insulators", "design": {"substrate": "CdSe", "film": "Sr2SnS4", "fit": 1}, "method": "One abrupt interface between two stoichiometric slabs in vacuum, at 0 K, with the film strained to the substrate. Indices are on the axes of each space group's standard setting. Each crystal was relaxed beforehand in r²SCAN+rVV10 in VASP. The learned potential PET-MAD ranked its faces and endings, and with D3 chose the arrangement, and but for magnetic metals and some other magnets set the film's thinning and inner displacements and each slab's far face, which DFT holds as they are. r²SCAN+rVV10 in our DFT code (PAW, 480 eV, dipole correction) relaxed up to 6 Å on each side of the interface, and the same atoms of each slab alone, for up to three pairs of endings. The values are those of the pair with the highest work of separation less the cost of its two cuts, which is the potential's less what the bare slabs gain in DFT. Band edges are those of the unstrained bulk crystals in HSE06, plus any spin–orbit shift from r²SCAN in VASP, lined up by the atoms' potentials in each slab's middle, and followed to the interface along any field there.", "check_against_measurements": {"summary": "The valence offsets were compared with published measurements on 103 pairs, whatever face was measured, and the conduction offsets on 40, many of them derived from measured gaps. They were 0.91 and 0.93 eV off (root mean square). Half of the valence offsets were within 0.38 eV, but 19 missed by over 1 eV, and the worst by 3.9 eV. Sorted afterwards, those with a face that is said to be made neutral by a partly filled plane, or with a warning of a field, did no better than predicting no change, and those with a gap of over 6 eV were about 1.2 eV off. The work and the dipole are unchecked. About a fifth of the library was added after this comparison: most of its magnets, ordered alloys and semimetals, every crystal of over 24 atoms, and those with Pr, Nd or a noble gas.", "properties": {"valence offset": {"bar": "missed, with a mean error in a change of 0.92 eV, against a bar of 0.35 and 1.76 for predicting no change", "least_change_taken_as_resolved": "0.95 eV"}, "conduction offset": {"bar": "missed, with a mean error in a change of 0.70 eV, against a bar of 0.35 and 1.42 for predicting no change", "least_change_taken_as_resolved": "0.95 eV"}}}, "warnings": ["Nothing tests how far the two crystals would react in time, or whether this interface could be grown. Other faces, endings or oxygen contents can give very different values."], "caution": "Some of these results are doubtful; see the notes after them.", "substrate": {"formula": "CdSe", "space_group": "P6_3mc", "lattice_lengths_A": [4.328, 4.328, 7.049], "face": "(10-10)", "cells_in_the_ending": 1, "outer_planes_before_relaxing": "CdSe, CdSe at 1.2 Å", "on_the_relaxed_bare_face": "each element's outermost atom lies at a depth of 0.0 Å for Se and 0.8 Å for Cd", "hse06_gap_eV": 1.46, "r2scan_rvv10_gap_without_spin_orbit_coupling_eV": 1.08, "spin_orbit_coupling_included": true, "bare_ionisation_energy_eV": 6.23, "bare_electron_affinity_eV": 4.77}, "film": {"formula": "Sr2SnS4", "space_group": "Ama2", "lattice_lengths_A": [9.994, 10.327, 7.275], "face": "(100)", "cells_in_the_ending": 2, "outer_planes_before_relaxing": "Sr, S₂ at 0.5 Å, Sr₂Sn₂S₄ at 2.5 Å", "on_the_relaxed_bare_face": "each element's outermost atom lies at a depth of 0.0 Å for Sr, 0.2 Å for S and 2.0 Å for Sn", "note": "The lattice lengths are the unstrained crystal's, and the bare levels the strained film's.", "hse06_gap_eV": 3.59, "r2scan_rvv10_gap_without_spin_orbit_coupling_eV": 3.03, "spin_orbit_coupling_included": true, "bare_ionisation_energy_eV": 5.65, "bare_electron_affinity_eV": 2.06}, "fit": "4 cells of Sr₂SnS₄(100) on 5 of CdSe(10-10), with [001] along [0001], in 152.5 Å² and 232 atoms; the film is strained by +4.8% and −3.1% in the plane and +0.0% along its normal", "values": {"valence_offset_eV": -0.39, "conduction_offset_eV": 1.74, "work_of_separation_J_per_m2": 0.4, "shortest_distance_across_A": 2.55, "interface_dipole_eV": -0.97, "alignment": "straddling (type I), with the lower conduction edge in CdSe and the higher valence edge in CdSe"}, "standard_errors": {}, "definitions": {"valence_offset_eV": "The film's valence edge less the substrate's.", "conduction_offset_eV": "The film's conduction edge less the substrate's.", "work_of_separation_J_per_m2": "The energy to part the interface into two relaxed slabs, with the film still strained.", "shortest_distance_across_A": "The shortest distance between an atom of the substrate and one of the film.", "interface_dipole_eV": "How far joining raises the film's levels against the substrate's, from where a common vacuum level puts them."}, "search": ["the learned potential PET-MAD, with D3's dispersion, relaxed 32 placings, and has a work of separation of 0.42 J/m² for this one", "CdSe ends, before relaxing and in one cell of its face, in CdSe, CdSe at 1.2 Å", "Sr₂SnS₄(100) is made neutral by a partly filled outer plane, and ends, before relaxing and in 2 cells of its face, in Sr, S₂ at 0.5 Å, Sr₂Sn₂S₄ at 2.5 Å"], "other_endings": [], "bonding": "shortest distance across 2.55 Å (S–Cd, the film's atom first); contacts within 1.17 times their covalent radii and 0.7 Å of both atoms' shortest: S–Cd 1.3 per nm² at 2.55–2.58 Å, Sr–Se 2.6 per nm² at 3.10–3.55 Å, Sr–Cd 1.3 per nm² at 3.73–3.74 Å", "structure": {"cell_A": [[0.0, 7.049, 0.0], [-21.642, 0.0, 0.0], [0.0, 0.0, 56.0]], "symbols": "Cd Se Cd Se Cd Se Cd Se Cd Se Cd Se Cd Se Cd Se Cd Se Cd Se Cd Se Cd Se Cd Se Cd Se Cd Se Cd Se Cd Se Cd Se Cd Se Cd Se Cd Se Cd Se Cd Se Cd Se Cd Se Cd Se Cd Se Cd Se Cd Se Cd Se Cd Se Cd Se Cd Se Cd Se Cd Se Cd Se Cd Se Cd Se Cd Se Cd Se Cd Se Cd Se Cd Se Cd Se Cd Se Cd Se Cd Se Cd Se Cd Se Cd Se Cd Se Cd Se Cd Se Cd Se Cd Se Cd Se Cd Se Cd Se Cd Se Cd Se Sr S S Sr Sn S S Sr Sn S S S S Sr Sr S S Sr Sn S S Sr Sn S S S S Sr Sr S S Sr Sn S S Sr Sn S S S S Sr Sr S S Sr Sn S S Sr Sn S S S S Sr Sr S S Sr Sn S S Sr Sn S S S S Sr Sr S S Sr Sn S S Sr Sn S S S S Sr Sr S S Sr Sn S S Sr Sn S S S S Sr Sr S S Sr Sn S S Sr Sn S S S S Sr", "substrate_atoms": 120, "positions_from_the_learned_potential_A": [[-15.15, 6.54, 8.21], [-15.15, 4.15, 7.37], [-17.31, 3.52, 8.72], [-17.31, 0.8, 8.84], [-12.98, 7.0, 11.36], [-12.99, 4.35, 11.27], [-15.15, 3.52, 12.55], [-15.15, 0.87, 12.55], [-15.15, 7.05, 15.05], [-15.15, 4.39, 15.05], [-17.31, 3.52, 16.3], [-17.31, 0.87, 16.3], [-12.99, 7.05, 18.8], [-12.99, 4.39, 18.8], [-15.15, 3.52, 20.05], [-15.15, 0.87, 20.05], [-15.15, 7.05, 22.55], [-15.15, 4.39, 22.55], [-17.34, 3.49, 23.84], [-17.32, 0.83, 23.83], [-12.95, 0.07, 26.12], [-12.81, 4.35, 26.44], [-15.2, 3.37, 26.84], [-15.06, 0.91, 27.4], [-10.82, 6.54, 8.21], [-10.82, 4.15, 7.37], [-12.99, 3.52, 8.72], [-12.98, 0.8, 8.84], [-8.66, 7.0, 11.36], [-8.66, 4.35, 11.27], [-10.82, 3.52, 12.55], [-10.82, 0.87, 12.55], [-10.82, 7.05, 15.05], [-10.82, 4.39, 15.05], [-12.99, 3.52, 16.3], [-12.99, 0.87, 16.3], [-8.66, 7.05, 18.8], [-8.66, 4.39, 18.8], [-10.82, 3.52, 20.05], [-10.82, 0.87, 20.05], [-10.82, 7.05, 22.55], [-10.82, 4.39, 22.55], [-12.97, 3.6, 23.84], [-12.97, 0.94, 23.68], [-8.57, 6.99, 26.32], [-8.67, 4.29, 26.24], [-10.55, 3.0, 27.56], [-10.82, 0.44, 27.62], [-6.49, 6.54, 8.21], [-6.49, 4.15, 7.37], [-8.66, 3.52, 8.72], [-8.66, 0.8, 8.84], [-4.33, 7.0, 11.36], [-4.33, 4.35, 11.27], [-6.49, 3.52, 12.55], [-6.49, 0.87, 12.55], [-6.49, 7.05, 15.05], [-6.49, 4.39, 15.05], [-8.66, 3.52, 16.3], [-8.66, 0.87, 16.3], [-4.33, 7.05, 18.8], [-4.33, 4.39, 18.8], [-6.49, 3.52, 20.05], [-6.49, 0.87, 20.05], [-6.49, 7.05, 22.55], [-6.49, 4.39, 22.55], [-8.66, 3.46, 23.74], [-8.66, 0.81, 23.81], [-4.43, 7.05, 26.36], [-4.35, 4.34, 26.26], [-6.51, 3.06, 26.96], [-6.52, 0.67, 27.74], [-2.16, 6.54, 8.21], [-2.16, 4.15, 7.37], [-4.33, 3.52, 8.72], [-4.33, 0.8, 8.84], [-21.64, 7.0, 11.36], [-0.0, 4.35, 11.27], [-2.16, 3.52, 12.55], [-2.16, 0.87, 12.55], [-2.16, 7.05, 15.05], [-2.16, 4.39, 15.05], [-4.33, 3.52, 16.3], [-4.33, 0.87, 16.3], [-0.0, 7.05, 18.8], [-0.0, 4.39, 18.8], [-2.16, 3.52, 20.05], [-2.16, 0.87, 20.05], [-2.16, 7.05, 22.55], [-2.16, 4.39, 22.55], [-4.34, 3.48, 23.72], [-4.33, 0.84, 23.81], [-21.47, 0.05, 26.15], [-21.58, 4.35, 26.36], [-2.15, 3.06, 26.62], [-2.09, 0.68, 27.43], [-19.48, 6.54, 8.21], [-19.48, 4.15, 7.37], [-21.64, 3.52, 8.72], [-21.64, 0.8, 8.84], [-17.31, 7.0, 11.36], [-17.31, 4.35, 11.27], [-19.48, 3.52, 12.55], [-19.48, 0.87, 12.55], [-19.48, 7.05, 15.05], [-19.48, 4.39, 15.05], [-21.64, 3.52, 16.3], [-21.64, 0.87, 16.3], [-17.31, 7.05, 18.8], [-17.31, 4.39, 18.8], [-19.48, 3.52, 20.05], [-19.48, 0.87, 20.05], [-19.48, 7.05, 22.55], [-19.48, 4.39, 22.55], [-21.62, 3.58, 23.79], [-0.0, 0.92, 23.71], [-17.31, 7.05, 26.39], [-17.54, 4.33, 26.37], [-19.54, 3.03, 27.72], [-19.5, 0.45, 27.76], [-7.01, 1.77, 48.63], [-9.21, 6.9, 48.33], [-15.04, 2.8, 48.49], [-15.47, 4.82, 46.37], [-9.27, 5.18, 46.66], [-16.88, 0.21, 46.55], [-7.48, 3.56, 46.48], [-10.64, 1.36, 46.19], [-14.74, 1.38, 46.59], [-11.33, 4.0, 46.91], [-13.08, 6.74, 46.64], [-9.39, 6.31, 44.53], [-14.64, 2.7, 44.57], [-6.92, 1.58, 44.11], [-12.22, 5.02, 44.18], [-15.27, 6.32, 43.57], [-9.86, 2.79, 43.57], [-8.96, 4.85, 41.62], [-15.33, 4.93, 41.62], [-7.74, 0.32, 41.62], [-17.06, 3.27, 41.62], [-14.37, 1.32, 41.62], [-9.92, 1.4, 41.62], [-13.15, 3.85, 41.62], [-11.65, 6.8, 41.62], [-15.27, 6.32, 39.67], [-9.86, 2.79, 39.67], [-6.91, 1.6, 39.12], [-12.32, 5.13, 39.12], [-9.37, 6.32, 38.58], [-14.78, 2.79, 38.58], [-15.67, 4.85, 36.63], [-9.31, 4.93, 36.62], [-16.91, 0.32, 36.62], [-7.58, 3.28, 36.62], [-10.26, 1.33, 36.63], [-14.72, 1.41, 36.62], [-11.5, 3.85, 36.62], [-12.99, 6.81, 36.62], [-9.32, 6.36, 34.67], [-14.78, 2.8, 34.69], [-7.0, 1.5, 34.04], [-12.31, 5.1, 34.08], [-15.37, 6.25, 33.78], [-9.84, 2.86, 33.66], [-8.48, 4.92, 32.06], [-15.38, 4.87, 31.82], [-8.03, 0.56, 31.26], [-17.07, 3.22, 31.73], [-14.69, 1.32, 31.85], [-10.11, 1.67, 31.58], [-13.23, 3.76, 31.64], [-11.92, 0.13, 31.8], [-15.34, 6.25, 29.91], [-10.16, 3.6, 30.02], [-12.51, 5.55, 29.48], [-17.83, 1.77, 48.63], [-20.03, 6.9, 48.33], [-4.22, 2.8, 48.49], [-4.65, 4.82, 46.37], [-20.09, 5.18, 46.66], [-6.05, 0.21, 46.55], [-18.3, 3.56, 46.48], [-21.47, 1.36, 46.19], [-3.91, 1.38, 46.59], [-0.51, 4.0, 46.91], [-2.26, 6.74, 46.64], [-20.21, 6.31, 44.53], [-3.82, 2.7, 44.57], [-17.74, 1.58, 44.11], [-1.4, 5.02, 44.18], [-4.45, 6.32, 43.57], [-20.68, 2.79, 43.57], [-19.78, 4.85, 41.62], [-4.51, 4.93, 41.62], [-18.56, 0.32, 41.62], [-6.24, 3.27, 41.62], [-3.55, 1.32, 41.62], [-20.75, 1.4, 41.62], [-2.33, 3.85, 41.62], [-0.83, 6.8, 41.62], [-4.45, 6.32, 39.67], [-20.68, 2.79, 39.67], [-17.74, 1.6, 39.12], [-1.5, 5.13, 39.12], [-20.19, 6.32, 38.58], [-3.96, 2.79, 38.58], [-4.85, 4.85, 36.63], [-20.13, 4.93, 36.62], [-6.09, 0.32, 36.62], [-18.4, 3.28, 36.62], [-21.08, 1.33, 36.63], [-3.9, 1.41, 36.62], [-0.68, 3.85, 36.62], [-2.17, 6.81, 36.62], [-20.17, 6.37, 34.69], [-3.95, 2.79, 34.68], [-17.83, 1.53, 34.12], [-1.47, 5.07, 34.1], [-4.54, 6.2, 33.68], [-20.69, 2.81, 33.68], [-19.43, 4.96, 32.11], [-4.42, 4.84, 31.68], [-18.61, 0.5, 31.37], [-6.1, 3.16, 31.59], [-3.63, 1.28, 31.87], [-20.69, 1.62, 31.58], [-2.25, 3.75, 31.58], [-0.81, 7.04, 31.72], [-4.23, 6.29, 29.84], [-20.78, 3.47, 29.95], [-1.39, 5.45, 29.38]], "relaxed_positions_A": [[-15.15, 6.54, 8.21], [-15.15, 4.15, 7.37], [-17.31, 3.52, 8.72], [-17.31, 0.8, 8.84], [-12.98, 7.0, 11.36], [-12.99, 4.35, 11.27], [-15.15, 3.52, 12.55], [-15.15, 0.87, 12.55], [-15.15, 7.05, 15.05], [-15.15, 4.39, 15.05], [-17.31, 3.52, 16.3], [-17.31, 0.87, 16.3], [-12.99, 7.05, 18.8], [-12.99, 4.39, 18.8], [-15.15, 3.52, 20.05], [-15.15, 0.87, 20.05], [-15.15, 7.05, 22.55], [-15.15, 4.39, 22.55], [-17.34, 3.48, 23.84], [-17.32, 0.83, 23.82], [-12.94, 0.06, 26.12], [-12.8, 4.36, 26.42], [-15.2, 3.39, 26.85], [-15.06, 0.91, 27.37], [-10.82, 6.54, 8.21], [-10.82, 4.15, 7.37], [-12.99, 3.52, 8.72], [-12.98, 0.8, 8.84], [-8.66, 7.0, 11.36], [-8.66, 4.35, 11.27], [-10.82, 3.52, 12.55], [-10.82, 0.87, 12.55], [-10.82, 7.05, 15.05], [-10.82, 4.39, 15.05], [-12.99, 3.52, 16.3], [-12.99, 0.87, 16.3], [-8.66, 7.05, 18.8], [-8.66, 4.39, 18.8], [-10.82, 3.52, 20.05], [-10.82, 0.87, 20.05], [-10.82, 7.05, 22.55], [-10.82, 4.39, 22.55], [-12.97, 3.59, 23.84], [-12.97, 0.94, 23.68], [-8.58, 6.99, 26.33], [-8.67, 4.3, 26.24], [-10.57, 3.01, 27.55], [-10.82, 0.45, 27.63], [-6.49, 6.54, 8.21], [-6.49, 4.15, 7.37], [-8.66, 3.52, 8.72], [-8.66, 0.8, 8.84], [-4.33, 7.0, 11.36], [-4.33, 4.35, 11.27], [-6.49, 3.52, 12.55], [-6.49, 0.87, 12.55], [-6.49, 7.05, 15.05], [-6.49, 4.39, 15.05], [-8.66, 3.52, 16.3], [-8.66, 0.87, 16.3], [-4.33, 7.05, 18.8], [-4.33, 4.39, 18.8], [-6.49, 3.52, 20.05], [-6.49, 0.87, 20.05], [-6.49, 7.05, 22.55], [-6.49, 4.39, 22.55], [-8.67, 3.46, 23.74], [-8.66, 0.82, 23.81], [-4.42, 7.05, 26.39], [-4.35, 4.35, 26.25], [-6.52, 3.07, 26.98], [-6.53, 0.67, 27.75], [-2.16, 6.54, 8.21], [-2.16, 4.15, 7.37], [-4.33, 3.52, 8.72], [-4.33, 0.8, 8.84], [-21.64, 7.0, 11.36], [-0.0, 4.35, 11.27], [-2.16, 3.52, 12.55], [-2.16, 0.87, 12.55], [-2.16, 7.05, 15.05], [-2.16, 4.39, 15.05], [-4.33, 3.52, 16.3], [-4.33, 0.87, 16.3], [0.0, 7.05, 18.8], [0.0, 4.39, 18.8], [-2.16, 3.52, 20.05], [-2.16, 0.87, 20.05], [-2.16, 7.05, 22.55], [-2.16, 4.39, 22.55], [-4.34, 3.48, 23.72], [-4.33, 0.83, 23.82], [-21.48, 0.05, 26.16], [-21.57, 4.35, 26.34], [-2.15, 3.07, 26.59], [-2.09, 0.7, 27.45], [-19.48, 6.54, 8.21], [-19.48, 4.15, 7.37], [-21.64, 3.52, 8.72], [-21.64, 0.8, 8.84], [-17.31, 7.0, 11.36], [-17.31, 4.35, 11.27], [-19.48, 3.52, 12.55], [-19.48, 0.87, 12.55], [-19.48, 7.05, 15.05], [-19.48, 4.39, 15.05], [-21.64, 3.52, 16.3], [-21.64, 0.87, 16.3], [-17.31, 7.05, 18.8], [-17.31, 4.39, 18.8], [-19.48, 3.52, 20.05], [-19.48, 0.87, 20.05], [-19.48, 7.05, 22.55], [-19.48, 4.39, 22.55], [-21.62, 3.57, 23.79], [-0.0, 0.92, 23.71], [-17.32, 7.05, 26.4], [-17.54, 4.34, 26.37], [-19.53, 3.04, 27.72], [-19.5, 0.45, 27.76], [-7.01, 1.78, 48.64], [-9.21, 6.91, 48.34], [-15.04, 2.8, 48.5], [-15.47, 4.83, 46.38], [-9.27, 5.18, 46.66], [-16.87, 0.22, 46.56], [-7.48, 3.57, 46.48], [-10.64, 1.37, 46.19], [-14.73, 1.39, 46.6], [-11.33, 4.01, 46.92], [-13.08, 6.75, 46.65], [-9.39, 6.32, 44.54], [-14.64, 2.71, 44.58], [-6.92, 1.59, 44.12], [-12.22, 5.03, 44.18], [-15.27, 6.33, 43.58], [-9.86, 2.8, 43.58], [-8.96, 4.85, 41.63], [-15.33, 4.94, 41.63], [-7.74, 0.33, 41.63], [-17.06, 3.28, 41.62], [-14.37, 1.33, 41.63], [-9.92, 1.41, 41.63], [-13.15, 3.85, 41.63], [-11.65, 6.81, 41.62], [-15.27, 6.33, 39.68], [-9.86, 2.8, 39.68], [-6.91, 1.61, 39.13], [-12.32, 5.13, 39.13], [-9.37, 6.32, 38.59], [-14.78, 2.8, 38.59], [-15.66, 4.86, 36.63], [-9.31, 4.94, 36.63], [-16.91, 0.33, 36.63], [-7.58, 3.29, 36.63], [-10.25, 1.33, 36.63], [-14.72, 1.42, 36.63], [-11.5, 3.86, 36.63], [-12.99, 6.81, 36.63], [-9.31, 6.37, 34.68], [-14.78, 2.8, 34.7], [-7.0, 1.51, 34.05], [-12.31, 5.11, 34.09], [-15.38, 6.26, 33.78], [-9.84, 2.88, 33.66], [-8.48, 4.94, 32.06], [-15.37, 4.86, 31.83], [-8.04, 0.57, 31.25], [-17.07, 3.21, 31.75], [-14.69, 1.31, 31.83], [-10.1, 1.68, 31.58], [-13.22, 3.75, 31.64], [-11.91, 0.12, 31.8], [-15.35, 6.21, 29.9], [-10.17, 3.6, 30.0], [-12.51, 5.55, 29.48], [-17.83, 1.78, 48.64], [-20.03, 6.91, 48.34], [-4.22, 2.8, 48.5], [-4.65, 4.83, 46.38], [-20.09, 5.18, 46.66], [-6.05, 0.22, 46.56], [-18.3, 3.57, 46.48], [-21.46, 1.37, 46.19], [-3.91, 1.39, 46.6], [-0.51, 4.01, 46.92], [-2.26, 6.75, 46.65], [-20.21, 6.32, 44.54], [-3.82, 2.71, 44.58], [-17.74, 1.59, 44.12], [-1.4, 5.03, 44.18], [-4.45, 6.33, 43.58], [-20.68, 2.8, 43.58], [-19.78, 4.85, 41.63], [-4.51, 4.94, 41.63], [-18.56, 0.33, 41.63], [-6.24, 3.28, 41.62], [-3.55, 1.33, 41.63], [-20.74, 1.41, 41.63], [-2.33, 3.85, 41.63], [-0.83, 6.81, 41.62], [-4.45, 6.33, 39.68], [-20.68, 2.8, 39.68], [-17.73, 1.61, 39.13], [-1.5, 5.13, 39.13], [-20.19, 6.32, 38.59], [-3.96, 2.8, 38.59], [-4.84, 4.86, 36.63], [-20.13, 4.94, 36.63], [-6.09, 0.33, 36.63], [-18.4, 3.29, 36.63], [-21.08, 1.33, 36.63], [-3.9, 1.42, 36.63], [-0.67, 3.86, 36.63], [-2.17, 6.81, 36.63], [-20.16, 6.37, 34.7], [-3.95, 2.79, 34.68], [-17.82, 1.53, 34.13], [-1.48, 5.08, 34.11], [-4.56, 6.21, 33.68], [-20.7, 2.82, 33.68], [-19.43, 4.97, 32.12], [-4.42, 4.84, 31.69], [-18.62, 0.5, 31.37], [-6.1, 3.16, 31.58], [-3.62, 1.28, 31.86], [-20.69, 1.62, 31.59], [-2.24, 3.75, 31.59], [-0.81, 7.04, 31.72], [-4.21, 6.28, 29.83], [-20.78, 3.46, 29.94], [-1.39, 5.44, 29.39]], "largest_force_eV_per_A": 0.021}, "notes_on_the_results": {"warnings": ["Sr₂SnS₄'s bare levels, and so the dipole, are those of its partly filled plane, and may be far from a real surface's. So may the line-up, where the crystals hardly bond."]}, "run_times": ["structure search with the learned potential PET-MAD and D3 (232 atoms): 448 s on 16 vCPUs (AMD EPYC).", "r²SCAN+rVV10 potentials and edges of a bulk crystal in our DFT code, 2 runs (4 to 14 atoms): 6 to 10 s each on 16 vCPUs (AMD EPYC).", "HSE06 band edges of a bulk crystal in our DFT code, 2 runs (4 to 14 atoms): 14 to 26 s each on 16 vCPUs (AMD EPYC, Intel Xeon).", "r²SCAN+rVV10 relaxation of a slab in our DFT code, 3 runs (112 to 232 atoms): 126 to 1,074 s each on 16 vCPUs (AMD EPYC, Intel Xeon).", "r²SCAN+rVV10 single point of a slab in our DFT code (232 atoms): 306 s on 60 vCPUs (Intel Xeon).", "r²SCAN+rVV10 single point of a slab in our DFT code, 2 runs (112 to 120 atoms): 100 to 358 s each on 16 vCPUs (AMD EPYC, Intel Xeon)."]}